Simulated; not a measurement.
{"material": "P2₁/m TiS₃(001) on P4₂/mnm TiO₂(100)", "family": "junctions of semiconductors and insulators", "design": {"substrate": "TiO2", "film": "TiS3", "fit": 1}, "method": "One abrupt interface between two stoichiometric slabs in vacuum, at 0 K, with the film strained to the substrate. Indices are on the axes of each space group's standard setting. Each crystal was relaxed beforehand in r²SCAN+rVV10 in VASP. The learned potential PET-MAD ranked its faces and endings, and with D3 chose the arrangement, and but for magnetic metals and some other magnets set the film's thinning and inner displacements and each slab's far face, which DFT holds as they are. r²SCAN+rVV10 in our DFT code (PAW, 480 eV, dipole correction) relaxed up to 6 Å on each side of the interface, and the same atoms of each slab alone, for up to three pairs of endings. The values are those of the pair with the highest work of separation less the cost of its two cuts, which is the potential's less what the bare slabs gain in DFT. Band edges are those of the unstrained bulk crystals in HSE06, plus any spin–orbit shift from r²SCAN in VASP, lined up by the atoms' potentials in each slab's middle, and followed to the interface along any field there.", "check_against_measurements": {"summary": "The valence offsets were compared with published measurements on 103 pairs, whatever face was measured, and the conduction offsets on 40, many of them derived from measured gaps. They were 0.91 and 0.93 eV off (root mean square). Half of the valence offsets were within 0.38 eV, but 19 missed by over 1 eV, and the worst by 3.9 eV. Sorted afterwards, those with a face that is said to be made neutral by a partly filled plane, or with a warning of a field, did no better than predicting no change, and those with a gap of over 6 eV were about 1.2 eV off. The work and the dipole are unchecked. About a fifth of the library was added after this comparison: most of its magnets, ordered alloys and semimetals, every crystal of over 24 atoms, and those with Pr, Nd or a noble gas.", "properties": {"valence offset": {"bar": "missed, with a mean error in a change of 0.92 eV, against a bar of 0.35 and 1.76 for predicting no change", "least_change_taken_as_resolved": "0.95 eV"}, "conduction offset": {"bar": "missed, with a mean error in a change of 0.70 eV, against a bar of 0.35 and 1.42 for predicting no change", "least_change_taken_as_resolved": "0.95 eV"}}}, "warnings": ["Nothing tests whether the two crystals would react, or whether this interface could be grown. Other faces, endings or oxygen contents can give very different values."], "substrate": {"formula": "TiO2", "space_group": "P4_2/mnm", "lattice_lengths_A": [4.587, 4.587, 2.957], "face": "(100)", "cells_in_the_ending": 1, "outer_planes_before_relaxing": "O, Ti at 0.9 Å, O at 1.8 Å, O at 2.3 Å", "hse06_gap_eV": 3.37, "r2scan_rvv10_gap_without_spin_orbit_coupling_eV": 2.21, "spin_orbit_coupling_included": false, "bare_ionisation_energy_eV": 8.38, "bare_electron_affinity_eV": 5.0}, "film": {"formula": "TiS3", "space_group": "P2_1/m", "lattice_lengths_A": [4.988, 3.403, 8.81], "face": "(001)", "cells_in_the_ending": 1, "outer_planes_before_relaxing": "S₂, Ti at 1.5 Å, S at 2.4 Å", "note": "The lattice lengths are the unstrained crystal's, and the bare levels the strained film's.", "hse06_gap_eV": 1.09, "r2scan_rvv10_gap_without_spin_orbit_coupling_eV": 0.49, "spin_orbit_coupling_included": false, "bare_ionisation_energy_eV": 5.73, "bare_electron_affinity_eV": 4.64}, "fit": "5 cells of TiS₃(001) on 6 of TiO₂(100), with [110] along [001], in 81.4 Å² and 264 atoms; the film is strained by −0.2% and −3.9% in the plane and +1.7% along its normal", "values": {"valence_offset_eV": 2.42, "conduction_offset_eV": 0.13, "work_of_separation_J_per_m2": 0.25, "shortest_distance_across_A": 3.05, "interface_dipole_eV": -0.23, "alignment": "between types I and II, as the two conduction edges are nearly level"}, "standard_errors": {}, "definitions": {"valence_offset_eV": "The film's valence edge less the substrate's.", "conduction_offset_eV": "The film's conduction edge less the substrate's.", "work_of_separation_J_per_m2": "The energy to part the interface into two relaxed slabs, with the film still strained.", "shortest_distance_across_A": "The shortest distance between an atom of the substrate and one of the film.", "interface_dipole_eV": "How far joining raises the film's levels against the substrate's, from where a common vacuum level puts them."}, "search": ["the learned potential PET-MAD, with D3's dispersion, relaxed 32 placings, and has a work of separation of 0.34 J/m² for this one", "TiO₂ ends, before relaxing and in one cell of its face, in O, Ti at 0.9 Å, O at 1.8 Å, O at 2.3 Å", "TiS₃ ends, before relaxing and in one cell of its face, in S₂, Ti at 1.5 Å, S at 2.4 Å"], "other_endings": [], "bonding": "shortest distance across 3.05 Å (S–O, the film's atom first); contacts within 1.17 times their covalent radii and 0.7 Å of both atoms' shortest: none", "structure": {"cell_A": [[-5.915, 0.0, 0.0], [-2.957, -13.762, 0.0], [0.0, 0.0, 57.6]], "symbols": "O Ti O O Ti O O Ti O O Ti O O Ti O O Ti O O Ti O O Ti O O Ti O O Ti O O Ti O O Ti O O Ti O O Ti O O Ti O O Ti O O Ti O O Ti O O Ti O O Ti O O Ti O O Ti O O Ti O O Ti O O Ti O O Ti O O Ti O O Ti O O Ti O O Ti O O Ti O O Ti O O Ti O O Ti O O Ti O O Ti O O Ti O O Ti O O Ti O O Ti O O Ti O O Ti O O Ti O O Ti O O Ti O O Ti O O Ti O O Ti O S S Ti S S Ti S S S S Ti S S Ti S S S S Ti S S Ti S S S S Ti S S Ti S S S S Ti S S Ti S S S S Ti S S Ti S S S S Ti S S Ti S S S S Ti S S Ti S S S S Ti S S Ti S S S S Ti S S Ti S S S S Ti S S Ti S S S S Ti S S Ti S S S S Ti S S Ti S S S S Ti S S Ti S S S S Ti S S Ti S S", "substrate_atoms": 144, "positions_from_the_learned_potential_A": [[-5.92, -7.46, 6.66], [-4.44, -6.96, 7.64], [-5.91, -5.76, 8.42], [-4.44, -8.17, 9.01], [-5.92, -9.21, 9.88], [-4.44, -5.44, 10.78], [-5.91, -7.72, 11.29], [-4.44, -6.88, 12.19], [-5.91, -5.98, 13.09], [-4.44, -8.28, 13.59], [-5.91, -9.18, 14.49], [-4.44, -5.49, 15.39], [-5.91, -7.78, 15.88], [-4.44, -6.88, 16.78], [-5.91, -5.98, 17.68], [-4.44, -8.28, 18.18], [-5.91, -9.18, 19.08], [-4.44, -5.43, 19.99], [-5.92, -7.73, 20.5], [-4.43, -6.91, 21.37], [-5.91, -5.87, 22.27], [-4.44, -8.06, 22.84], [-5.92, -9.25, 23.62], [-4.44, -5.12, 24.63], [-5.92, -2.87, 6.66], [-4.44, -2.38, 7.64], [-5.91, -1.17, 8.42], [-4.44, -3.58, 9.01], [-5.92, -4.62, 9.88], [-4.44, -0.85, 10.78], [-5.91, -3.14, 11.29], [-4.44, -2.29, 12.19], [-5.91, -1.4, 13.09], [-4.44, -3.69, 13.59], [-5.91, -4.59, 14.49], [-4.44, -0.9, 15.39], [-5.91, -3.19, 15.88], [-4.44, -2.29, 16.78], [-5.91, -1.4, 17.68], [-4.44, -3.69, 18.18], [-5.91, -4.59, 19.08], [-4.44, -0.84, 19.99], [-5.92, -3.14, 20.5], [-4.43, -2.32, 21.38], [-5.91, -1.28, 22.27], [-4.44, -3.47, 22.84], [-5.92, -4.66, 23.63], [-4.43, -0.55, 24.63], [-2.96, -7.46, 6.66], [-7.4, -6.96, 7.64], [-2.95, -5.76, 8.42], [-7.39, -8.17, 9.01], [-2.97, -9.21, 9.88], [-1.48, -5.44, 10.78], [-2.96, -7.72, 11.29], [-1.48, -6.88, 12.19], [-2.96, -5.98, 13.09], [-7.39, -8.28, 13.59], [-2.96, -9.18, 14.49], [-1.48, -5.49, 15.39], [-2.96, -7.78, 15.88], [-1.48, -6.88, 16.78], [-2.96, -5.98, 17.68], [-7.39, -8.28, 18.18], [-2.96, -9.18, 19.08], [-1.48, -5.43, 19.99], [-2.95, -7.73, 20.5], [-7.39, -6.9, 21.39], [-2.96, -5.87, 22.27], [-7.4, -8.05, 22.86], [-2.96, -9.25, 23.62], [-1.48, -5.17, 24.61], [-2.96, -2.87, 6.66], [-1.48, -2.38, 7.64], [-2.95, -1.17, 8.42], [-1.48, -3.58, 9.01], [-2.97, -4.62, 9.88], [-1.48, -0.85, 10.78], [-2.96, -3.14, 11.29], [-1.48, -2.29, 12.19], [-2.96, -1.4, 13.09], [-1.48, -3.69, 13.59], [-2.96, -4.59, 14.49], [-1.48, -0.9, 15.39], [-2.96, -3.19, 15.88], [-1.48, -2.29, 16.78], [-2.96, -1.4, 17.68], [-1.48, -3.69, 18.18], [-2.96, -4.59, 19.08], [-1.48, -0.84, 19.99], [-2.95, -3.14, 20.5], [-1.47, -2.32, 21.38], [-2.96, -1.29, 22.27], [-1.48, -3.46, 22.86], [-2.96, -4.66, 23.62], [-1.48, -0.58, 24.59], [-5.92, -12.05, 6.66], [-4.44, -11.55, 7.64], [-5.91, -10.35, 8.42], [-4.44, -12.76, 9.01], [-2.97, -0.03, 9.88], [-4.44, -10.02, 10.78], [-5.91, -12.31, 11.29], [-4.44, -11.47, 12.19], [-5.91, -10.57, 13.09], [-4.44, -12.86, 13.59], [-2.96, 0.0, 14.49], [-4.44, -10.07, 15.39], [-5.91, -12.37, 15.88], [-4.44, -11.47, 16.78], [-5.91, -10.57, 17.68], [-4.44, -12.86, 18.18], [-2.96, 0.0, 19.08], [-4.44, -10.01, 19.99], [-5.91, -12.32, 20.5], [-4.43, -11.49, 21.38], [-5.91, -10.46, 22.27], [-4.44, -12.64, 22.86], [-2.96, -0.07, 23.61], [-4.44, -9.72, 24.63], [-2.96, -12.05, 6.66], [-7.4, -11.55, 7.64], [-2.95, -10.35, 8.42], [-7.39, -12.76, 9.01], [-0.01, -0.03, 9.88], [-7.39, -10.02, 10.78], [-2.96, -12.31, 11.29], [-7.39, -11.47, 12.19], [-2.96, -10.57, 13.09], [-7.39, -12.86, 13.59], [0.0, 0.0, 14.49], [-7.39, -10.07, 15.39], [-2.96, -12.37, 15.88], [-7.39, -11.47, 16.78], [-2.96, -10.57, 17.68], [-7.39, -12.86, 18.18], [0.0, 0.0, 19.08], [-7.4, -10.02, 19.99], [-2.96, -12.32, 20.5], [-7.39, -11.49, 21.38], [-2.96, -10.46, 22.27], [-7.4, -12.64, 22.84], [-5.91, -0.07, 23.62], [-7.39, -9.78, 24.6], [-5.71, -1.57, 50.93], [-6.24, -13.68, 50.94], [-1.54, -0.75, 49.4], [-3.6, -2.12, 48.51], [-5.38, -13.13, 47.61], [-4.49, -0.74, 46.72], [-2.75, -1.55, 45.19], [-4.44, -2.69, 45.17], [-5.48, -13.19, 42.08], [-4.21, -0.56, 42.06], [-2.47, -1.37, 40.53], [-4.55, -2.75, 39.63], [-6.32, -13.76, 38.73], [-5.43, -1.37, 37.83], [-3.7, -2.18, 36.3], [-1.25, -0.56, 36.29], [-3.47, -0.05, 33.19], [-5.15, -1.19, 33.17], [-3.42, -2.0, 31.64], [-1.35, -0.62, 30.76], [-4.3, -0.62, 29.85], [-5.2, -13.01, 28.96], [-4.62, -2.83, 27.43], [-2.2, -1.17, 27.47], [-3.93, -4.33, 50.93], [-1.5, -2.67, 50.94], [-5.68, -3.5, 49.4], [-1.83, -4.88, 48.51], [-0.64, -2.12, 47.61], [-2.71, -3.5, 46.72], [-0.98, -4.3, 45.19], [-2.67, -5.44, 45.17], [-0.75, -2.18, 42.08], [-2.43, -3.31, 42.06], [-6.61, -4.12, 40.53], [-2.77, -5.5, 39.63], [-1.59, -2.75, 38.73], [-3.66, -4.12, 37.83], [-1.92, -4.93, 36.3], [-5.39, -3.31, 36.29], [-1.69, -2.8, 33.19], [-3.38, -3.94, 33.17], [-1.64, -4.75, 31.64], [-5.48, -3.38, 30.76], [-2.53, -3.37, 29.85], [-0.46, -2.0, 28.96], [-2.86, -5.58, 27.45], [-6.34, -3.91, 27.42], [-2.16, -7.08, 50.93], [-5.64, -5.42, 50.94], [-3.9, -6.25, 49.4], [-5.97, -7.63, 48.51], [-4.79, -4.88, 47.61], [-6.86, -6.25, 46.72], [-5.12, -7.06, 45.19], [-6.81, -8.19, 45.17], [-4.89, -4.93, 42.08], [-6.57, -6.07, 42.06], [-4.84, -6.87, 40.53], [-6.91, -8.25, 39.63], [-5.73, -5.5, 38.73], [-1.88, -6.88, 37.83], [-6.06, -7.68, 36.3], [-3.61, -6.07, 36.29], [-5.83, -5.56, 33.19], [-1.6, -6.69, 33.17], [-5.78, -7.5, 31.64], [-3.71, -6.12, 30.76], [-6.67, -6.12, 29.85], [-4.6, -4.75, 28.95], [-7.0, -8.33, 27.44], [-4.56, -6.67, 27.44], [-6.3, -9.83, 50.93], [-3.87, -8.18, 50.94], [-2.13, -9.0, 49.4], [-4.19, -10.38, 48.51], [-3.01, -7.63, 47.61], [-5.08, -9.0, 46.72], [-3.35, -9.81, 45.19], [-5.03, -10.94, 45.17], [-3.11, -7.68, 42.08], [-4.8, -8.82, 42.06], [-3.06, -9.63, 40.53], [-5.14, -11.01, 39.63], [-3.95, -8.25, 38.73], [-6.02, -9.63, 37.83], [-4.29, -10.44, 36.3], [-7.75, -8.82, 36.29], [-4.06, -8.31, 33.19], [-5.74, -9.45, 33.17], [-4.01, -10.25, 31.64], [-1.94, -8.88, 30.76], [-4.9, -8.88, 29.85], [-2.83, -7.5, 28.97], [-5.21, -11.09, 27.45], [-2.8, -9.41, 27.45], [-4.52, -12.58, 50.93], [-8.01, -10.93, 50.94], [-6.27, -11.76, 49.4], [-8.34, -13.13, 48.51], [-7.15, -10.38, 47.61], [-3.31, -11.75, 46.72], [-7.49, -12.56, 45.19], [-3.26, -13.7, 45.17], [-7.25, -10.43, 42.08], [-3.03, -11.57, 42.06], [-7.21, -12.38, 40.53], [-3.36, -13.76, 39.63], [-8.09, -11.01, 38.73], [-4.25, -12.38, 37.83], [-8.43, -13.19, 36.3], [-5.98, -11.57, 36.29], [-8.2, -11.06, 33.19], [-3.97, -12.2, 33.17], [-8.15, -13.01, 31.64], [-6.08, -11.63, 30.76], [-3.12, -11.63, 29.85], [-6.97, -10.25, 28.95], [-0.49, -0.08, 27.46], [-6.93, -12.17, 27.41]], "relaxed_positions_A": [[-5.92, -7.46, 6.66], [-4.44, -6.96, 7.64], [-5.91, -5.76, 8.42], [-4.44, -8.17, 9.01], [-5.92, -9.21, 9.88], [-4.44, -5.44, 10.78], [-5.91, -7.72, 11.29], [-4.44, -6.88, 12.19], [-5.91, -5.98, 13.09], [-4.44, -8.28, 13.59], [-5.91, -9.18, 14.49], [-4.44, -5.49, 15.39], [-5.91, -7.78, 15.88], [-4.44, -6.88, 16.78], [-5.91, -5.98, 17.68], [-4.44, -8.28, 18.18], [-5.91, -9.18, 19.08], [-4.44, -5.44, 19.97], [-5.92, -7.74, 20.5], [-4.44, -6.91, 21.39], [-5.91, -5.87, 22.25], [-4.44, -8.07, 22.84], [-5.92, -9.26, 23.63], [-4.44, -5.16, 24.61], [-5.92, -2.87, 6.66], [-4.44, -2.38, 7.64], [-5.91, -1.17, 8.42], [-4.44, -3.58, 9.01], [-5.92, -4.62, 9.88], [-4.44, -0.85, 10.78], [-5.91, -3.14, 11.29], [-4.44, -2.29, 12.19], [-5.91, -1.4, 13.09], [-4.44, -3.69, 13.59], [-5.91, -4.59, 14.49], [-4.44, -0.9, 15.39], [-5.91, -3.19, 15.88], [-4.44, -2.29, 16.78], [-5.91, -1.4, 17.68], [-4.44, -3.69, 18.18], [-5.91, -4.59, 19.08], [-4.44, -0.86, 19.97], [-5.92, -3.15, 20.5], [-4.44, -2.32, 21.38], [-5.91, -1.28, 22.24], [-4.44, -3.48, 22.83], [-5.92, -4.67, 23.63], [-4.44, -0.59, 24.6], [-2.96, -7.46, 6.66], [-7.4, -6.96, 7.64], [-2.95, -5.76, 8.42], [-7.39, -8.17, 9.01], [-2.97, -9.21, 9.88], [-1.48, -5.44, 10.78], [-2.96, -7.72, 11.29], [-1.48, -6.88, 12.19], [-2.96, -5.98, 13.09], [-7.39, -8.28, 13.59], [-2.96, -9.18, 14.49], [-1.48, -5.49, 15.39], [-2.96, -7.78, 15.88], [-1.48, -6.88, 16.78], [-2.96, -5.98, 17.68], [-7.39, -8.28, 18.18], [-2.96, -9.18, 19.08], [-1.48, -5.45, 19.98], [-2.95, -7.74, 20.5], [-7.39, -6.91, 21.39], [-2.96, -5.87, 22.25], [-7.4, -8.06, 22.86], [-2.96, -9.26, 23.62], [-1.48, -5.21, 24.58], [-2.96, -2.87, 6.66], [-1.48, -2.38, 7.64], [-2.95, -1.17, 8.42], [-1.48, -3.58, 9.01], [-2.97, -4.62, 9.88], [-1.48, -0.85, 10.78], [-2.96, -3.14, 11.29], [-1.48, -2.29, 12.19], [-2.96, -1.4, 13.09], [-1.48, -3.69, 13.59], [-2.96, -4.59, 14.49], [-1.48, -0.9, 15.39], [-2.96, -3.19, 15.88], [-1.48, -2.29, 16.78], [-2.96, -1.4, 17.68], [-1.48, -3.69, 18.18], [-2.96, -4.59, 19.08], [-1.48, -0.86, 19.98], [-2.95, -3.16, 20.5], [-1.48, -2.32, 21.39], [-2.96, -1.28, 22.24], [-1.48, -3.47, 22.85], [-2.96, -4.67, 23.62], [-1.48, -0.61, 24.57], [-5.92, -12.05, 6.66], [-4.44, -11.55, 7.64], [-5.91, -10.35, 8.42], [-4.44, -12.76, 9.01], [-2.97, -0.03, 9.88], [-4.44, -10.02, 10.78], [-5.91, -12.31, 11.29], [-4.44, -11.47, 12.19], [-5.91, -10.57, 13.09], [-4.44, -12.86, 13.59], [-2.96, 0.0, 14.49], [-4.44, -10.07, 15.39], [-5.91, -12.37, 15.88], [-4.44, -11.47, 16.78], [-5.91, -10.57, 17.68], [-4.44, -12.86, 18.18], [-2.96, 0.0, 19.08], [-4.44, -10.03, 19.97], [-5.92, -12.33, 20.5], [-4.44, -11.5, 21.39], [-5.91, -10.46, 22.25], [-4.44, -12.65, 22.85], [-2.96, -0.08, 23.62], [-4.44, -9.76, 24.6], [-2.96, -12.05, 6.66], [-7.4, -11.55, 7.64], [-2.95, -10.35, 8.42], [-7.39, -12.76, 9.01], [-0.01, -0.03, 9.88], [-7.39, -10.02, 10.78], [-2.96, -12.31, 11.29], [-7.39, -11.47, 12.19], [-2.96, -10.57, 13.09], [-7.39, -12.86, 13.59], [0.0, 0.0, 14.49], [-7.39, -10.07, 15.39], [-2.96, -12.37, 15.88], [-7.39, -11.47, 16.78], [-2.96, -10.57, 17.68], [-7.39, -12.86, 18.18], [0.0, 0.0, 19.08], [-7.39, -10.03, 19.97], [-2.96, -12.33, 20.5], [-7.39, -11.5, 21.38], [-2.96, -10.46, 22.24], [-7.4, -12.65, 22.84], [-5.91, -0.08, 23.62], [-7.39, -9.81, 24.58], [-5.7, -1.57, 50.96], [-6.23, -13.68, 50.96], [-1.53, -0.74, 49.43], [-3.6, -2.12, 48.54], [-5.37, -13.13, 47.64], [-4.48, -0.74, 46.75], [-2.75, -1.55, 45.22], [-4.43, -2.68, 45.2], [-5.47, -13.18, 42.1], [-4.2, -0.56, 42.09], [-2.47, -1.37, 40.56], [-4.54, -2.74, 39.66], [-6.31, -13.75, 38.76], [-5.43, -1.37, 37.86], [-3.69, -2.17, 36.33], [-1.24, -0.56, 36.31], [-3.46, -0.05, 33.22], [-5.15, -1.19, 33.2], [-3.41, -1.99, 31.67], [-1.34, -0.62, 30.79], [-4.3, -0.61, 29.87], [-5.19, -13.0, 28.99], [-4.61, -2.83, 27.44], [-2.2, -1.16, 27.48], [-3.92, -4.32, 50.96], [-1.5, -2.67, 50.96], [-5.67, -3.5, 49.43], [-1.82, -4.87, 48.54], [-0.64, -2.12, 47.64], [-2.71, -3.49, 46.75], [-0.97, -4.3, 45.22], [-2.66, -5.43, 45.2], [-0.74, -2.17, 42.1], [-2.43, -3.31, 42.09], [-6.61, -4.12, 40.56], [-2.76, -5.5, 39.66], [-1.58, -2.74, 38.76], [-3.65, -4.12, 37.86], [-1.92, -4.93, 36.33], [-5.38, -3.31, 36.31], [-1.68, -2.8, 33.22], [-3.37, -3.94, 33.2], [-1.64, -4.75, 31.67], [-5.48, -3.37, 30.79], [-2.52, -3.37, 29.87], [-0.45, -1.99, 28.99], [-2.84, -5.58, 27.48], [-6.34, -3.91, 27.45], [-2.15, -7.08, 50.96], [-5.64, -5.42, 50.96], [-3.9, -6.25, 49.43], [-5.96, -7.62, 48.54], [-4.78, -4.87, 47.64], [-6.85, -6.25, 46.75], [-5.11, -7.05, 45.22], [-6.8, -8.19, 45.2], [-4.88, -4.92, 42.1], [-6.57, -6.06, 42.09], [-4.83, -6.87, 40.56], [-6.9, -8.25, 39.66], [-5.72, -5.5, 38.76], [-1.88, -6.87, 37.86], [-6.06, -7.68, 36.33], [-3.6, -6.06, 36.31], [-5.82, -5.55, 33.22], [-1.6, -6.69, 33.2], [-5.78, -7.5, 31.67], [-3.71, -6.12, 30.79], [-6.66, -6.12, 29.87], [-4.6, -4.75, 28.98], [-6.99, -8.33, 27.45], [-4.56, -6.67, 27.45], [-6.29, -9.83, 50.96], [-3.86, -8.17, 50.96], [-2.12, -9.0, 49.43], [-4.19, -10.38, 48.54], [-3.0, -7.62, 47.64], [-5.07, -9.0, 46.75], [-3.34, -9.8, 45.22], [-5.03, -10.94, 45.2], [-3.11, -7.68, 42.1], [-4.79, -8.82, 42.09], [-3.06, -9.62, 40.56], [-5.13, -11.0, 39.66], [-3.95, -8.25, 38.76], [-6.02, -9.63, 37.86], [-4.28, -10.43, 36.33], [-7.74, -8.81, 36.31], [-4.05, -8.3, 33.22], [-5.74, -9.44, 33.2], [-4.0, -10.25, 31.67], [-1.93, -8.88, 30.79], [-4.89, -8.87, 29.87], [-2.82, -7.49, 28.99], [-5.2, -11.09, 27.46], [-2.8, -9.41, 27.48], [-4.52, -12.58, 50.96], [-8.0, -10.92, 50.96], [-6.26, -11.75, 49.43], [-8.33, -13.13, 48.54], [-7.14, -10.38, 47.64], [-3.3, -11.75, 46.75], [-7.48, -12.56, 45.22], [-3.25, -13.69, 45.2], [-7.25, -10.43, 42.1], [-3.02, -11.57, 42.09], [-7.2, -12.38, 40.56], [-3.36, -13.75, 39.66], [-8.09, -11.0, 38.76], [-4.24, -12.38, 37.86], [-8.42, -13.18, 36.33], [-5.97, -11.57, 36.31], [-8.19, -11.06, 33.22], [-3.96, -12.2, 33.2], [-8.14, -13.0, 31.67], [-6.08, -11.63, 30.79], [-3.11, -11.62, 29.87], [-6.96, -10.25, 28.98], [-0.48, -0.07, 27.47], [-6.93, -12.16, 27.43]], "largest_force_eV_per_A": 0.008}, "run_times": ["structure search with the learned potential PET-MAD and D3 (264 atoms): 497 s on 16 vCPUs (AMD EPYC).", "r²SCAN+rVV10 potentials and edges of a bulk crystal in our DFT code, 2 runs (6 to 8 atoms): 4 s each on 16 vCPUs (AMD EPYC).", "HSE06 band edges of a bulk crystal in our DFT code, 2 runs (6 to 8 atoms): 6 s each on 16 vCPUs (AMD EPYC).", "r²SCAN+rVV10 relaxation of a slab in our DFT code, 3 runs (120 to 264 atoms): 94 to 908 s each on 16 vCPUs (AMD EPYC).", "r²SCAN+rVV10 single point of a slab in our DFT code, 3 runs (120 to 264 atoms): 70 to 323 s each on 16 vCPUs (AMD EPYC)."]}